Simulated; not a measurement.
{"material": "Fm-3m GeTe(110) on P2/c InNbO₄(110)", "family": "junctions of semiconductors and insulators", "design": {"substrate": "InNbO4", "film": "GeTe Fm-3m", "fit": 1}, "method": "One abrupt interface between two stoichiometric slabs in vacuum, at 0 K, with the film strained to the substrate. Indices are on the axes of each space group's standard setting. Each crystal was relaxed beforehand in r²SCAN+rVV10 in VASP. The learned potential PET-MAD ranked its faces and endings, and with D3 chose the arrangement, and but for magnetic metals and some other magnets set the film's thinning and inner displacements and each slab's far face, which DFT holds as they are. r²SCAN+rVV10 in our DFT code (PAW, 480 eV, dipole correction) relaxed up to 6 Å on each side of the interface, and the same atoms of each slab alone, for up to three pairs of endings. The values are those of the pair with the highest work of separation less the cost of its two cuts, which is the potential's less what the bare slabs gain in DFT. Band edges are those of the unstrained bulk crystals in HSE06, plus any spin–orbit shift from r²SCAN in VASP, lined up by the atoms' potentials in each slab's middle, and followed to the interface along any field there.", "check_against_measurements": {"summary": "The valence offsets were compared with published measurements on 103 pairs, whatever face was measured, and the conduction offsets on 40, many of them derived from measured gaps. They were 0.91 and 0.93 eV off (root mean square). Half of the valence offsets were within 0.38 eV, but 19 missed by over 1 eV, and the worst by 3.9 eV. Sorted afterwards, those with a face that is said to be made neutral by a partly filled plane, or with a warning of a field, did no better than predicting no change, and those with a gap of over 6 eV were about 1.2 eV off. The work and the dipole are unchecked. About a fifth of the library was added after this comparison: most of its magnets, ordered alloys and semimetals, every crystal of over 24 atoms, and those with Pr, Nd or a noble gas.", "properties": {"valence offset": {"bar": "missed, with a mean error in a change of 0.92 eV, against a bar of 0.35 and 1.76 for predicting no change", "least_change_taken_as_resolved": "0.95 eV"}, "conduction offset": {"bar": "missed, with a mean error in a change of 0.70 eV, against a bar of 0.35 and 1.42 for predicting no change", "least_change_taken_as_resolved": "0.95 eV"}}}, "known_limit": "Our DFT code often warns that a k-mesh, which is shifted off Γ, lacks the crystal's symmetry. For 107 bulk crystals with that warning, the HSE06 gaps were within 0.1 eV of VASP's. Its effect on the slabs is untested.", "warnings": ["Spin–orbit coupling may close or invert GeTe's gap, which these edges don't allow for, so they may be out by a few tenths of an eV.", "Nothing tests how far the two crystals would react in time, or whether this interface could be grown. Other faces, endings or oxygen contents can give very different values."], "caution": "Some of these results are doubtful; see the notes after them.", "substrate": {"formula": "InNbO4", "space_group": "P2/c", "lattice_lengths_A": [4.849, 5.783, 5.146], "face": "(110)", "cells_in_the_ending": 1, "outer_planes_before_relaxing": "InNbO₂, O₂ at 0.8 Å, O₂ at 2.0 Å, InNbO₂ at 2.7 Å", "on_the_relaxed_bare_face": "each element's outermost atom lies at a depth of 0.0 Å for O, 0.6 Å for In and 0.7 Å for Nb", "hse06_gap_eV": 4.87, "r2scan_rvv10_gap_without_spin_orbit_coupling_eV": 3.82, "spin_orbit_coupling_included": true, "bare_ionisation_energy_eV": 8.06, "bare_electron_affinity_eV": 3.2}, "film": {"formula": "GeTe", "space_group": "Fm-3m", "lattice_lengths_A": [5.945, 5.945, 5.945], "face": "(110)", "cells_in_the_ending": 1, "outer_planes_before_relaxing": "GeTe, GeTe at 2.1 Å", "on_the_relaxed_bare_face": "each element's outermost atom lies at a depth of 0.0 Å for Te and 0.2 Å for Ge", "note": "The lattice lengths are the unstrained crystal's, and the bare levels the strained film's.", "hse06_gap_eV": 0.28, "r2scan_rvv10_gap_without_spin_orbit_coupling_eV": 0.12, "spin_orbit_coupling_included": true, "bare_ionisation_energy_eV": 4.58, "bare_electron_affinity_eV": 4.3}, "fit": "3 cells of GeTe(110) on 2 of InNbO₄(110), with [1-1-2] along [1-10], in 77.7 Å² and 186 atoms; the film is strained by +3.8% and −0.1% in the plane and −0.9% along its normal", "values": {"valence_offset_eV": 3.95, "conduction_offset_eV": -0.64, "work_of_separation_J_per_m2": 0.75, "shortest_distance_across_A": 1.84, "interface_dipole_eV": 0.47, "alignment": "straddling (type I), with the lower conduction edge in GeTe and the higher valence edge in GeTe"}, "standard_errors": {}, "definitions": {"valence_offset_eV": "The film's valence edge less the substrate's.", "conduction_offset_eV": "The film's conduction edge less the substrate's.", "work_of_separation_J_per_m2": "The energy to part the interface into two relaxed slabs, with the film still strained.", "shortest_distance_across_A": "The shortest distance between an atom of the substrate and one of the film.", "interface_dipole_eV": "How far joining raises the film's levels against the substrate's, from where a common vacuum level puts them."}, "search": ["the learned potential PET-MAD, with D3's dispersion, relaxed 32 placings, and has a work of separation of 0.74 J/m² for this one", "InNbO₄ ends, before relaxing and in one cell of its face, in InNbO₂, O₂ at 0.8 Å, O₂ at 2.0 Å, InNbO₂ at 2.7 Å", "GeTe ends, before relaxing and in one cell of its face, in GeTe, GeTe at 2.1 Å"], "other_endings": [], "bonding": "shortest distance across 1.84 Å (Ge–O, the film's atom first); contacts within 1.17 times their covalent radii and 0.7 Å of both atoms' shortest: Ge–O 3.9 per nm² at 1.84–2.14 Å, Ge–In 1.3 per nm² at 2.71 Å, Te–In 1.3 per nm² at 2.74 Å, Te–Nb 1.3 per nm² at 3.40 Å", "structure": {"cell_A": [[-0.087, 7.547, 0.0], [-10.293, 0.0, 0.0], [0.0, 0.0, 56.0]], "symbols": "O O Nb In O O O O In Nb O O O O Nb In O O O O In Nb O O O O Nb In O O O O In Nb O O O O Nb In O O O O In Nb O O O O Nb In O O O O In Nb O O O O Nb In O O O O In Nb O O O O Nb In O O O O In Nb O O O O Nb In O O O O In Nb O O O O Nb In O O O O In Nb O O O O Nb In O O O O In Nb O O Ge Te Ge Te Ge Te Ge Te Ge Te Ge Te Ge Te Ge Te Ge Te Ge Te Ge Te Ge Te Ge Te Ge Te Ge Te Ge Te Ge Te Ge Te Ge Te Ge Te Ge Te Ge Te Ge Te Ge Te Ge Te Ge Te Ge Te Ge Te Ge Te Ge Te Ge Te Ge Te Ge Te", "substrate_atoms": 120, "positions_from_the_learned_potential_A": [[-3.39, 4.56, 7.38], [-3.86, 1.05, 7.32], [-3.87, 2.82, 8.03], [-3.61, 6.58, 7.95], [-0.44, 3.19, 8.43], [-1.75, 7.21, 8.57], [-3.0, 2.55, 9.66], [-4.62, 6.24, 9.75], [-1.17, 3.42, 10.37], [-1.14, 7.19, 10.29], [-0.33, 1.37, 10.55], [-2.09, 5.29, 10.58], [-2.71, 0.0, 11.36], [-4.52, 3.93, 11.43], [-3.73, 5.63, 11.64], [-3.72, 1.82, 11.66], [-0.2, 6.62, 12.16], [-1.95, 2.85, 12.32], [-2.97, 5.52, 13.36], [-4.68, 1.75, 13.52], [-1.2, 6.56, 14.02], [-1.16, 2.77, 14.03], [-0.4, 4.48, 14.24], [-2.11, 0.85, 14.27], [-2.78, 3.1, 15.12], [-4.57, 7.02, 15.15], [-3.73, 1.18, 15.36], [-3.77, 4.94, 15.37], [-0.2, 2.2, 15.87], [-2.0, 5.98, 16.03], [-2.97, 1.09, 17.08], [-4.77, 4.87, 17.23], [-1.2, 2.12, 17.73], [-1.24, 5.88, 17.75], [-0.4, 0.05, 17.95], [-2.2, 3.97, 17.99], [-2.86, 6.21, 18.83], [-4.57, 2.59, 18.87], [-3.82, 4.3, 19.07], [-3.77, 0.51, 19.09], [-0.29, 5.31, 19.59], [-2.0, 1.55, 19.74], [-3.06, 4.24, 20.81], [-4.77, 0.43, 21.0], [-1.28, 5.27, 21.41], [-1.26, 1.41, 21.46], [-0.52, 3.13, 21.64], [-2.31, 7.07, 21.74], [-2.87, 1.78, 22.58], [-4.71, 5.7, 22.73], [-3.87, 7.42, 22.91], [-3.8, 3.65, 22.74], [-0.33, 0.78, 23.41], [-2.04, 4.65, 23.4], [-3.12, 7.38, 24.57], [-4.51, 3.75, 24.79], [-1.16, 0.4, 25.34], [-1.02, 4.34, 24.93], [-0.55, 5.96, 25.59], [-2.1, 3.01, 25.85], [-8.54, 4.56, 7.38], [-9.01, 1.05, 7.32], [-9.02, 2.82, 8.03], [-8.75, 6.58, 7.95], [-5.59, 3.19, 8.43], [-6.89, 7.21, 8.57], [-8.15, 2.55, 9.66], [-9.77, 6.24, 9.75], [-6.31, 3.42, 10.37], [-6.29, 7.19, 10.29], [-5.48, 1.37, 10.55], [-7.24, 5.29, 10.58], [-7.85, 0.0, 11.36], [-9.66, 3.93, 11.43], [-8.87, 5.63, 11.64], [-8.86, 1.82, 11.66], [-5.34, 6.62, 12.16], [-7.1, 2.85, 12.32], [-8.12, 5.52, 13.36], [-9.83, 1.75, 13.52], [-6.35, 6.56, 14.02], [-6.3, 2.77, 14.03], [-5.55, 4.48, 14.24], [-7.26, 0.85, 14.27], [-7.92, 3.1, 15.12], [-9.72, 7.02, 15.15], [-8.88, 1.18, 15.36], [-8.92, 4.94, 15.37], [-5.35, 2.2, 15.87], [-7.15, 5.98, 16.03], [-8.12, 1.09, 17.08], [-9.92, 4.87, 17.23], [-6.35, 2.12, 17.73], [-6.39, 5.88, 17.75], [-5.55, 0.05, 17.95], [-7.34, 3.97, 17.99], [-8.01, 6.21, 18.83], [-9.72, 2.59, 18.87], [-8.96, 4.3, 19.07], [-8.92, 0.51, 19.09], [-5.44, 5.31, 19.59], [-7.15, 1.55, 19.74], [-8.14, 4.21, 20.77], [-9.92, 0.44, 20.98], [-6.39, 5.28, 21.42], [-6.39, 1.41, 21.45], [-5.63, 3.14, 21.79], [-7.41, 7.09, 21.72], [-8.0, 1.75, 22.56], [-9.83, 5.67, 22.6], [-9.06, 7.39, 22.84], [-8.98, 3.6, 22.62], [-5.44, 0.84, 23.44], [-7.29, 4.72, 23.35], [-8.32, 7.32, 24.52], [-9.82, 3.42, 24.5], [-6.53, 0.7, 25.2], [-6.36, 4.25, 24.88], [-6.55, 5.55, 26.17], [-7.12, 2.73, 25.44], [-1.18, 0.81, 48.43], [-9.94, 3.08, 48.68], [-1.26, 4.53, 46.83], [-3.03, 1.87, 46.63], [-1.37, 0.47, 44.23], [-9.83, 3.26, 44.31], [-1.28, 4.46, 42.3], [-2.97, 1.95, 42.3], [-1.24, 0.69, 40.22], [-9.85, 3.21, 40.22], [-1.28, 4.46, 38.13], [-2.97, 1.95, 38.13], [-1.24, 0.69, 36.05], [-9.85, 3.21, 36.05], [-1.28, 4.46, 33.97], [-2.97, 1.95, 33.97], [-1.13, 0.81, 31.79], [-9.86, 3.11, 31.96], [-1.27, 4.66, 29.56], [-2.87, 1.78, 29.6], [-0.87, 1.08, 27.94], [-9.74, 3.29, 27.84], [-4.63, 3.33, 48.43], [-3.1, 5.6, 48.68], [-4.72, 7.04, 46.83], [-6.49, 4.39, 46.63], [-4.83, 2.99, 44.23], [-2.99, 5.78, 44.31], [-4.74, 6.98, 42.3], [-6.43, 4.46, 42.3], [-4.7, 3.21, 40.22], [-3.01, 5.72, 40.22], [-4.74, 6.98, 38.13], [-6.43, 4.46, 38.13], [-4.7, 3.21, 36.05], [-3.01, 5.72, 36.05], [-4.74, 6.98, 33.97], [-6.43, 4.46, 33.97], [-4.58, 3.41, 31.99], [-3.04, 5.71, 31.98], [-4.49, 6.9, 29.67], [-6.45, 4.51, 29.74], [-3.78, 3.16, 26.6], [-3.05, 5.71, 27.69], [-8.09, 5.84, 48.43], [-6.48, 0.57, 48.68], [-8.09, 2.01, 46.83], [-9.95, 6.9, 46.63], [-8.29, 5.5, 44.23], [-6.37, 0.75, 44.31], [-8.12, 1.95, 42.3], [-9.89, 6.98, 42.3], [-8.16, 5.72, 40.22], [-6.39, 0.69, 40.22], [-8.12, 1.95, 38.13], [-9.89, 6.98, 38.13], [-8.16, 5.72, 36.05], [-6.39, 0.69, 36.05], [-8.12, 1.95, 33.97], [-9.89, 6.98, 33.97], [-7.95, 5.85, 31.82], [-6.4, 0.63, 31.96], [-8.08, 2.26, 29.84], [-9.96, 7.03, 29.7], [-7.76, 5.9, 27.66], [-6.29, 0.7, 27.95]], "relaxed_positions_A": [[-3.39, 4.56, 7.38], [-3.86, 1.05, 7.32], [-3.87, 2.82, 8.03], [-3.61, 6.58, 7.95], [-0.44, 3.19, 8.43], [-1.75, 7.21, 8.57], [-3.0, 2.55, 9.66], [-4.62, 6.24, 9.75], [-1.17, 3.42, 10.37], [-1.14, 7.19, 10.29], [-0.33, 1.37, 10.55], [-2.09, 5.29, 10.58], [-2.71, 0.0, 11.36], [-4.52, 3.93, 11.43], [-3.73, 5.63, 11.64], [-3.72, 1.82, 11.66], [-0.2, 6.62, 12.16], [-1.95, 2.85, 12.32], [-2.97, 5.52, 13.36], [-4.68, 1.75, 13.52], [-1.2, 6.56, 14.02], [-1.16, 2.77, 14.03], [-0.4, 4.48, 14.24], [-2.11, 0.85, 14.27], [-2.78, 3.1, 15.12], [-4.57, 7.02, 15.15], [-3.73, 1.18, 15.36], [-3.77, 4.94, 15.37], [-0.2, 2.2, 15.87], [-2.0, 5.98, 16.03], [-2.97, 1.09, 17.08], [-4.77, 4.87, 17.23], [-1.2, 2.12, 17.73], [-1.24, 5.88, 17.75], [-0.4, 0.05, 17.95], [-2.2, 3.97, 17.99], [-2.86, 6.21, 18.83], [-4.57, 2.59, 18.87], [-3.82, 4.3, 19.07], [-3.77, 0.51, 19.09], [-0.29, 5.31, 19.59], [-2.0, 1.55, 19.74], [-3.06, 4.23, 20.79], [-4.78, 0.42, 20.97], [-1.28, 5.26, 21.44], [-1.26, 1.41, 21.47], [-0.52, 3.13, 21.63], [-2.31, 7.07, 21.71], [-2.88, 1.78, 22.56], [-4.69, 5.7, 22.71], [-3.87, 7.43, 22.9], [-3.82, 3.64, 22.77], [-0.33, 0.78, 23.39], [-2.06, 4.65, 23.43], [-3.11, 7.4, 24.55], [-4.59, 3.68, 24.77], [-1.16, 0.43, 25.35], [-1.07, 4.34, 24.99], [-0.52, 6.0, 25.52], [-2.16, 2.94, 25.83], [-8.54, 4.56, 7.38], [-9.01, 1.05, 7.32], [-9.02, 2.82, 8.03], [-8.75, 6.58, 7.95], [-5.59, 3.19, 8.43], [-6.89, 7.21, 8.57], [-8.15, 2.55, 9.66], [-9.77, 6.24, 9.75], [-6.31, 3.42, 10.37], [-6.29, 7.19, 10.29], [-5.48, 1.37, 10.55], [-7.24, 5.29, 10.58], [-7.85, 0.0, 11.36], [-9.66, 3.93, 11.43], [-8.87, 5.63, 11.64], [-8.86, 1.82, 11.66], [-5.34, 6.62, 12.16], [-7.1, 2.85, 12.32], [-8.12, 5.52, 13.36], [-9.83, 1.75, 13.52], [-6.35, 6.56, 14.02], [-6.3, 2.77, 14.03], [-5.55, 4.48, 14.24], [-7.26, 0.85, 14.27], [-7.92, 3.1, 15.12], [-9.72, 7.02, 15.15], [-8.88, 1.18, 15.36], [-8.92, 4.94, 15.37], [-5.35, 2.2, 15.87], [-7.15, 5.98, 16.03], [-8.12, 1.09, 17.08], [-9.92, 4.87, 17.23], [-6.35, 2.12, 17.73], [-6.39, 5.88, 17.75], [-5.55, 0.05, 17.95], [-7.34, 3.97, 17.99], [-8.01, 6.21, 18.83], [-9.72, 2.59, 18.87], [-8.96, 4.3, 19.07], [-8.92, 0.51, 19.09], [-5.44, 5.31, 19.59], [-7.15, 1.55, 19.74], [-8.15, 4.2, 20.76], [-9.93, 0.43, 20.96], [-6.39, 5.28, 21.44], [-6.39, 1.41, 21.46], [-5.63, 3.13, 21.75], [-7.42, 7.09, 21.7], [-8.02, 1.75, 22.54], [-9.81, 5.67, 22.57], [-9.06, 7.39, 22.85], [-8.99, 3.6, 22.65], [-5.45, 0.84, 23.41], [-7.29, 4.7, 23.36], [-8.29, 7.31, 24.5], [-9.9, 3.41, 24.5], [-6.51, 0.69, 25.21], [-6.41, 4.19, 24.92], [-6.58, 5.48, 26.23], [-7.23, 2.68, 25.41], [-1.19, 0.81, 48.4], [-9.95, 3.08, 48.65], [-1.28, 4.52, 46.8], [-3.05, 1.87, 46.6], [-1.39, 0.47, 44.2], [-9.85, 3.26, 44.28], [-1.3, 4.46, 42.27], [-2.99, 1.94, 42.27], [-1.26, 0.68, 40.19], [-9.86, 3.2, 40.19], [-1.3, 4.46, 38.1], [-2.99, 1.94, 38.1], [-1.26, 0.68, 36.02], [-9.86, 3.2, 36.02], [-1.3, 4.46, 33.94], [-2.99, 1.94, 33.94], [-1.09, 0.83, 31.79], [-9.86, 3.17, 31.92], [-1.27, 4.65, 29.56], [-2.83, 1.81, 29.53], [-0.79, 1.1, 27.95], [-9.72, 3.36, 27.8], [-4.65, 3.32, 48.4], [-3.12, 5.59, 48.65], [-4.74, 7.04, 46.8], [-6.51, 4.38, 46.6], [-4.85, 2.98, 44.2], [-3.01, 5.77, 44.28], [-4.76, 6.97, 42.27], [-6.45, 4.46, 42.27], [-4.72, 3.2, 40.19], [-3.03, 5.71, 40.19], [-4.76, 6.97, 38.1], [-6.45, 4.46, 38.1], [-4.72, 3.2, 36.02], [-3.03, 5.71, 36.02], [-4.76, 6.97, 33.94], [-6.45, 4.46, 33.94], [-4.58, 3.39, 32.03], [-3.03, 5.67, 31.93], [-4.45, 6.92, 29.64], [-6.41, 4.53, 29.74], [-3.78, 3.12, 26.67], [-3.02, 5.66, 27.62], [-8.11, 5.84, 48.4], [-6.49, 0.56, 48.65], [-8.11, 2.01, 46.8], [-9.97, 6.9, 46.6], [-8.31, 5.5, 44.2], [-6.39, 0.74, 44.28], [-8.14, 1.94, 42.27], [-9.91, 6.97, 42.27], [-8.18, 5.71, 40.19], [-6.41, 0.68, 40.19], [-8.14, 1.94, 38.1], [-9.91, 6.97, 38.1], [-8.18, 5.71, 36.02], [-6.41, 0.68, 36.02], [-8.14, 1.94, 33.94], [-9.91, 6.97, 33.94], [-7.91, 5.86, 31.83], [-6.36, 0.65, 31.88], [-8.09, 2.31, 29.84], [-9.96, 7.03, 29.72], [-7.76, 5.88, 27.7], [-6.3, 0.69, 27.94]], "largest_force_eV_per_A": 0.035}, "notes_on_the_results": {"warnings": ["The joined cell has rearranged, moving an atom of O in InNbO₄ by 1.5 Å and an atom of Ge in GeTe by 1.4 Å, and another search could end elsewhere."]}, "run_times": ["structure search with the learned potential PET-MAD and D3 (186 atoms): 458 s on 16 vCPUs (AMD EPYC).", "r²SCAN+rVV10 potentials and edges of a bulk crystal in our DFT code, 2 runs (2 to 12 atoms): 3 to 7 s each on 16 vCPUs (AMD EPYC).", "HSE06 band edges of a bulk crystal in our DFT code, 2 runs (2 to 12 atoms): 5 to 10 s each on 16 vCPUs (AMD EPYC).", "r²SCAN+rVV10 relaxation of a slab in our DFT code, 3 runs (66 to 186 atoms): 76 to 471 s each on 16 vCPUs (AMD EPYC, Intel Xeon).", "r²SCAN+rVV10 single point of a slab in our DFT code, 3 runs (66 to 186 atoms): 46 to 249 s each on 16 vCPUs (AMD EPYC)."]}